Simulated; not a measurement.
{"film": "amorphous In–Ga–Zn oxide (In:Ga:Zn = 2:3:1)", "defect": "one H in an oxygen vacancy", "series": "Single H atoms in oxygen vacancies in amorphous In–Ga–Zn oxide (In:Ga:Zn = 2:3:1), from site to site", "method": "Plane-wave PAW DFT in our DFT code, at the one k-point (¼, ¼, ¼) and at the film's own fixed lattice. r²SCAN found the structures, with the middle of a smooth cutoff at 330 eV in the searches and then at 540 eV. HSE06, DD-PBE0 and HISS are single points at those structures, at 510 eV. DD-PBE0 has 1/ε∞ = 0.282 of exact exchange, by the film's calculated ε∞, and HISS is a double range-separated hybrid. An even number of electrons was relaxed without spin, and then tested for a lower magnetic state in r²SCAN, but in the hybrids only at saddles with a narrow gap. \"HSE06, relaxed\" is no single point, but has each structure converged again in HSE06. At each charge DFT relaxed starting structures about the site, and for a full shell that stayed there a learned potential proposed more. The lowest form at the site was taken, which needn't be the lowest in the cell. Where hops were searched, it then settled, step by step, into any lower minimum that it reaches with its electrons kept, either over less than 0.2 eV or, if that minimum is no hop away, by a way no higher than its lowest hop. Values are for the settled form unless they say otherwise. Only forms with the H on metal were searched, and a hydroxyl beside trapped electrons may lie lower. Further electrons count as the defect's if a metal within 4.2 Å of the H has a good share of them, so their trap may be a new bond beside it. Some starts at −1 moved metals or an O by 1 to 3 Å to make room for one, and how fast such a form arises is unknown. The learned potential followed up only the first round of those starts, and only where that gave a new or lower form. A hop moves an O or H by over 1.5 Å to another site, or changes what an H is bonded to. It keeps any trapped electrons at every minimum and saddle on its way, and in r²SCAN has a barrier back of at least 0.15 eV. Its barrier is r²SCAN's highest saddle over the start, with no zero-point energy or correction for images. Where it has several, those within 0.1 eV of that one were tested too, and some lower ones, as where its prefactor is large. Its rate adds the waiting time over any of them that lengthens the wait by a quarter or more in some method. An untested one may still be the slowest. A rate is along that one way, and counts no time in any minimum but the start. A hop's end may fall further. A single hop may be undone, so these aren't the activation energies of diffusion. Climbing-image nudged elastic bands (NEBs) ran towards the likeliest neighbouring minima. A saddle was sought at each hump, and any that converged was relaxed down both sides, until saddles, or NEBs with no hump, joined the two ends, or a few rounds had run. The lowest hops found are given, with each sort of end in turn. Rates are from harmonic transition-state theory with quantum modes and no thermal expansion, times Skodje and Truhlar's tunnelling factor for a parabolic barrier. A prefactor is one saddle's rate divided by exp(−barrier/kT), so it includes the zero-point energy, which the barrier leaves out. Every method's rate has r²SCAN's prefactor, in which any other mode within 15 cm⁻¹ of zero counts as 15. The modes are the whole cell's, at the lower cutoff. Structures and charges are r²SCAN's. In, Ga and Zn count as bonded to O within 2.65, 2.35 and 2.5 Å, and to H within 2.45, 2.2 and 2.25. A bond to O is broken or made if it passes that by 0.15 Å on both sides. Coordinates are in Å from the O, the vacant site, the H or the middle of two H.", "film's_making": "The film is modelled by 8 cubic, periodic and stoichiometric cells of 174 atoms, with no surface and no hydrogen of their own. A learned potential cooled each from a melt, at 10 K/ps from 1,900 to 700 K, at no pressure. r²SCAN relaxed the cells to zero pressure, though a cube keeps a shear stress of about 1 GPa, and aged them: it put a vacancy (neutral, and +2) or a proton at each O, or a hydride beside each metal atom, relaxed, undid that and relaxed again, and kept any form that was over 0.04 eV lower with no O–O or metal–metal bond. A wider search can still find lower ones. A sputtered or ALD film isn't made so, and its structure may differ.", "known_errors": "At 34 sites r²SCAN's search was repeated with twice the effort and another seed. Of their 50 lowest barriers, 37 stayed within 0.05 eV. The rest moved by a median of 24%, and three several-fold, mostly as the defect began in another form. At the full cutoff and with opposite finite differences, 12 hops' r²SCAN prefactors moved by 0.08 of a decade (root mean square; 20%), but the harmonic approximation itself wasn't tested. Converged again in cells eight times as large, in r²SCAN at the lower cutoff, 61 barriers moved by 0.10 eV (root mean square; 12% of their mean), and most where the defect rearranges the film widely. Nine more had saddles whose filled level lay over r²SCAN's conduction edge or within 0.3 eV of it, and at least four of those ionised. Even with their electrons kept at the defect, the nine fell by 25% on average (17% in HSE06 at those structures), and two by over 75%. At the same structures, 31 r²SCAN barriers differed in VASP by 0.05 eV (root mean square; 6%). Against the RPA at the same structures, 36 barriers of defects with H were on average 12% lower in r²SCAN, and 7 to 8% in HSE06 and DD-PBE0, while HISS's scattered by 12%. For 24 of bare vacancies, the root mean square difference was 5% in HSE06 and DD-PBE0, 10% in r²SCAN and 14% in HISS.", "lab_check": "We found no measured barrier or rate that is known to be this defect's, so these values are unchecked. Models of films' anneals and transistors' drift that were built on like calculations have missed their tests against measurements.", "cell": {"atoms": "In24 Ga36 Zn12 O102", "side_Å": 13.03, "film's_density_g/cm³": 5.81}, "site": "cell 1, site 82 (In2GaZn), an O that was chosen at random, apart from its cell's others", "charges": [{"charge": "+1", "start": {"vacant_O_site_in_the_perfect_film": {"its_metals_(and_how_many_O_each_has)": "Ga at 1.86 Å (4 O), Zn at 2.05 Å (4 O), In at 2.10 Å (6 O), In at 2.30 Å (6 O)", "Bader_charge_e": -1.3, "electron's_potential_energy_over_the_mean_at_O_eV": 0.0}, "hydrogen_is": "H on metal", "hydrogen": [{"nearest_O_Å": 2.431, "its_metals": "Ga at 1.60 Å (3 O), In at 1.92 Å (5 O)", "Bader_charge_e": -0.47}]}, "search": "36 relaxations at neighbouring places, 27 NEBs and 40 saddles", "ionising": "It can give electrons to the conduction band, as it becomes a hydroxyl. In r²SCAN the lowest such way found has its top 1.91 eV over the start. That is only an upper bound, and has no rate, since the band lies well over its true edge at this k-point.", "hops": [{"hop": "from H on metal to a hydroxyl", "saddles_on_the_way": 2, "H_moves_Å": [2.75], "film's_change": {"furthest_move": "O by 0.88 Å", "move_over_0.5_Å": "3 O, 1 Zn and 1 Ga", "bonds_broken": "1 In–O, 1 Ga–O and 1 Zn–O", "bonds_made": "1 Ga–O"}, "saddle": {"its_unstable_mode_moves_most": "H", "hydrogen": [{"nearest_O_Å": 1.403, "next_O_Å": 2.75, "between_those_O_Å": 3.83, "nearest_O's_metals": "Zn at 1.98 Å (4 O), In at 2.16 Å (5 O), In at 2.30 Å (6 O)", "its_metals": "Ga at 1.71 Å (3 O), Zn at 2.07 Å (4 O)", "Bader_charge_e": -0.03}], "atoms_within_3.5_Å_of_the_moving_H_xyz": "H 0.00 0.00 0.00; O 0.64 -0.09 -1.25; Ga -0.57 0.25 1.59; Zn -0.22 -1.85 -0.92; In -0.96 1.26 -2.19; O -0.13 2.01 1.86; In 2.74 0.38 -1.08; In -2.96 -0.40 -0.02; O -2.40 1.83 -0.24; O 0.03 -0.98 2.91; O 0.20 2.73 -1.39; O -2.08 -2.32 -0.20; O -2.40 -0.23 -2.07; O -2.46 -0.06 2.13; O 0.84 -3.26 0.02; In -0.93 3.26 0.36", "imaginary_wavenumber_cm⁻¹": 944}, "end": {"hydrogen_is": "a hydroxyl", "hydrogen": [{"nearest_O_Å": 0.99, "next_O_Å": 1.75, "between_those_O_Å": 2.69, "nearest_O's_metals": "Zn at 2.04 Å (3 O), In at 2.10 Å (5 O)", "Bader_charge_e": 0.6}], "trapped_electrons": {"of_the_highest_filled_level": "Ga with 3 O has 21% (and gains 0.77 e), Zn with 3 O has 13% (and gains 0.23 e)", "closest_of_those_metals": "Ga–Zn at 2.67 Å, against 2.79 in the perfect film"}}, "end_over_the_start_eV": {"r²SCAN": -0.12, "HSE06": -0.1, "DD-PBE0": -0.05, "HISS": 0.18}, "barrier_eV": {"r²SCAN": 0.84, "HSE06": 0.96, "DD-PBE0": 1.01, "HISS": 1.2, "HSE06, relaxed": 0.96}, "barrier's_range_across_methods": {"eV": 0.36, "percent_of_their_mean": 36}, "zero-point_change_eV": -0.09, "rates": {"100 °C": {"prefactor_THz": 170.0, "log10_of_the_rate_per_second": {"r²SCAN": 2.9, "HSE06": 1.2, "DD-PBE0": 0.5, "HISS": -2.0, "HSE06, relaxed": 1.3}, "range_in_decades": 4.8, "H's_rate_over_D's": 3.0}, "250 °C": {"prefactor_THz": 69.0, "log10_of_the_rate_per_second": {"r²SCAN": 5.7, "HSE06": 4.6, "DD-PBE0": 4.1, "HISS": 2.3, "HSE06, relaxed": 4.6}, "range_in_decades": 3.4, "H's_rate_over_D's": 2.1}, "400 °C": {"prefactor_THz": 46.0, "log10_of_the_rate_per_second": {"r²SCAN": 7.4, "HSE06": 6.4, "DD-PBE0": 6.1, "HISS": 4.7, "HSE06, relaxed": 6.5}, "range_in_decades": 2.7, "H's_rate_over_D's": 1.8}}, "notes": ["At the end, relaxing in HSE06 led to another structure, with a move of 0.6 Å, so that has no value."]}, {"hop": "from H on metal to a hydroxyl", "saddles_on_the_way": 1, "H_moves_Å": [1.98], "film's_change": {"furthest_move": "Zn by 0.64 Å", "move_over_0.5_Å": "1 Zn and 1 O", "bonds_broken": "1 In–O", "bonds_made": "1 Zn–O"}, "saddle": {"its_unstable_mode_moves_most": "H", "hydrogen": [{"nearest_O_Å": 1.388, "next_O_Å": 2.54, "between_those_O_Å": 3.12, "nearest_O's_metals": "In at 2.12 Å (6 O), In at 2.15 Å (5 O), In at 2.35 Å (5 O)", "its_metals": "Ga at 1.82 Å (3 O), In at 2.10 Å (5 O)", "Bader_charge_e": -0.05}], "atoms_within_3.5_Å_of_the_moving_H_xyz": "H 0.00 0.00 0.00; O -0.60 1.13 -0.54; Ga 1.49 -0.66 0.81; In -1.22 -1.69 -0.23; O 1.81 1.05 1.45; In 0.60 0.48 -2.45; O -1.27 -1.18 1.91; O -0.69 -1.13 -2.26; In 0.92 2.45 0.12; O 2.59 -1.00 -0.70; In -2.68 1.40 -0.07; O 1.97 1.76 -1.67; O -3.07 -0.63 -0.40; O 1.83 -1.91 2.22", "imaginary_wavenumber_cm⁻¹": 1262}, "end": {"hydrogen_is": "a hydroxyl", "hydrogen": [{"nearest_O_Å": 0.975, "next_O_Å": 2.3, "between_those_O_Å": 2.87, "nearest_O's_metals": "In at 2.17 Å (5 O), In at 2.17 Å (6 O)", "Bader_charge_e": 0.56}], "trapped_electrons": {"of_the_highest_filled_level": "Ga with 3 O has 19% (and gains 0.66 e), In with 5 O has 12% (and gains 0.36 e)", "closest_of_those_metals": "Ga–In at 2.88 Å, against 3.57 in the perfect film"}}, "end_over_the_start_eV": {"r²SCAN": 0.34, "HSE06": 0.37, "DD-PBE0": 0.44, "HISS": 0.75}, "barrier_eV": {"r²SCAN": 0.99, "HSE06": 1.07, "DD-PBE0": 1.14, "HISS": 1.38, "HSE06, relaxed": 1.07}, "barrier's_range_across_methods": {"eV": 0.4, "percent_of_their_mean": 35}, "zero-point_change_eV": -0.1, "rates": {"100 °C": {"prefactor_THz": 1200.0, "log10_of_the_rate_per_second": {"r²SCAN": 1.7, "HSE06": 0.6, "DD-PBE0": -0.3, "HISS": -3.6, "HSE06, relaxed": 0.7}, "range_in_decades": 5.4, "H's_rate_over_D's": 4.0}, "250 °C": {"prefactor_THz": 320.0, "log10_of_the_rate_per_second": {"r²SCAN": 5.0, "HSE06": 4.2, "DD-PBE0": 3.5, "HISS": 1.2, "HSE06, relaxed": 4.2}, "range_in_decades": 3.8, "H's_rate_over_D's": 2.3}, "400 °C": {"prefactor_THz": 190.0, "log10_of_the_rate_per_second": {"r²SCAN": 6.9, "HSE06": 6.3, "DD-PBE0": 5.8, "HISS": 3.9, "HSE06, relaxed": 6.3}, "range_in_decades": 3.0, "H's_rate_over_D's": 1.9}}, "notes": ["At the end, relaxing in HSE06 led to another structure, with a move of 0.6 Å, so that has no value."]}, {"hop": "H moves among the metals", "saddles_on_the_way": 2, "H_moves_Å": [3.0], "film's_change": {"furthest_move": "O by 1.82 Å", "move_over_0.5_Å": "1 O and 1 Zn", "bonds_broken": "1 In–O", "bonds_made": "2 In–O and 1 Zn–O"}, "saddle": {"its_unstable_mode_moves_most": "H", "hydrogen": [{"nearest_O_Å": 2.295, "its_metals": "Zn at 1.80 Å (4 O), Ga at 1.92 Å (4 O), In at 2.39 Å (5 O)", "Bader_charge_e": -0.49}], "atoms_within_3.5_Å_of_the_moving_H_xyz": "H 0.00 0.00 0.00; Zn -0.28 -0.31 -1.75; Ga -0.56 1.79 0.40; O 0.04 1.01 2.06; O -0.86 1.61 -1.47; O 0.99 -1.80 -1.19; In -0.05 -2.28 0.71; Ga 1.78 0.37 2.10; O -1.95 -1.58 1.32; O 1.83 -1.67 1.48; O -2.30 -1.02 -1.58; O -2.45 1.52 0.88; O 2.97 0.62 0.63; In 2.87 -1.21 -0.51; In -1.89 0.14 2.58; In -3.02 0.98 -1.22", "imaginary_wavenumber_cm⁻¹": 166}, "end": {"hydrogen_is": "H on metal", "hydrogen": [{"nearest_O_Å": 2.57, "its_metals": "Ga at 1.64 Å (3 O), In at 1.94 Å (4 O)", "Bader_charge_e": -0.44}]}, "end_over_the_start_eV": {"r²SCAN": -0.4, "HSE06": -0.38, "DD-PBE0": -0.39, "HISS": -0.42, "HSE06, relaxed": -0.37}, "barrier_eV": {"r²SCAN": 1.15, "HSE06": 1.22, "DD-PBE0": 1.25, "HISS": 1.44, "HSE06, relaxed": 1.22}, "barrier's_range_across_methods": {"eV": 0.29, "percent_of_their_mean": 23}, "zero-point_change_eV": -0.06, "rates": {"100 °C": {"prefactor_THz": 15.0, "log10_of_the_rate_per_second": {"r²SCAN": -2.4, "HSE06": -3.3, "DD-PBE0": -3.7, "HISS": -6.2, "HSE06, relaxed": -3.3}, "range_in_decades": 3.9, "H's_rate_over_D's": 1.5}, "250 °C": {"prefactor_THz": 9.9, "log10_of_the_rate_per_second": {"r²SCAN": 1.9, "HSE06": 1.2, "DD-PBE0": 0.9, "HISS": -0.9, "HSE06, relaxed": 1.2}, "range_in_decades": 2.8, "H's_rate_over_D's": 1.4}, "400 °C": {"prefactor_THz": 8.0, "log10_of_the_rate_per_second": {"r²SCAN": 4.3, "HSE06": 3.7, "DD-PBE0": 3.5, "HISS": 2.1, "HSE06, relaxed": 3.7}, "range_in_decades": 2.1, "H's_rate_over_D's": 1.3}}}]}], "note_on_the_runs": "A run of rough relaxations has up to four, with the time of all and the steps of the longest.", "run_times": ["rough r²SCAN relaxations of a search, in our DFT code, 9 runs (174 atoms): 217 to 403 s each on 8 vCPUs (AMD EPYC).", "rough r²SCAN bands, with their saddles and descents, in our DFT code, 27 runs (174 atoms): 114 to 1,943 s each on 8 vCPUs (AMD EPYC, Intel Xeon).", "r²SCAN saddle search and single point, in our DFT code, 4 runs (174 atoms): 202 to 649 s each on 8 vCPUs (AMD EPYC, Intel Xeon).", "single points in HSE06, DD-PBE0, HISS, with the search for lower states, in our DFT code, 6 runs (174 atoms): 41 to 43 s each on one H100.", "HSE06 saddle search and single point, in our DFT code, 3 runs (174 atoms): 30 to 33 s each on one H100.", "r²SCAN relaxation and single point, in our DFT code, 3 runs (174 atoms): 179 to 354 s each on 8 vCPUs (AMD EPYC).", "HSE06 relaxation and single point, in our DFT code, 3 runs (174 atoms): 27 to 34 s each on one H100.", "the whole cell's rough r²SCAN force constants, by finite differences, in our DFT code, 5 runs (174 atoms): 181 to 215 s each on one H100.", "single points in r²SCAN, HSE06, DD-PBE0, HISS, with the search for lower states, in our DFT code, 2 runs (174 atoms): 43 to 45 s each on one H100."]}